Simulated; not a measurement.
{"material": "Pmn2₁ Ag₃PSe₄(010) on Fm-3m SrF₂(111)", "family": "junctions of semiconductors and insulators", "design": {"substrate": "SrF2", "film": "Ag3PSe4", "fit": 1}, "method": "One abrupt interface between two stoichiometric slabs in vacuum, at 0 K, with the film strained to the substrate. Indices are on the axes of each space group's standard setting. Each crystal was relaxed beforehand in r²SCAN+rVV10 in VASP. The learned potential PET-MAD ranked its faces and endings, and with D3 chose the arrangement, and but for magnetic metals and some other magnets set the film's thinning and inner displacements and each slab's far face, which DFT holds as they are. r²SCAN+rVV10 in our DFT code (PAW, 480 eV, dipole correction) relaxed up to 6 Å on each side of the interface, and the same atoms of each slab alone, for up to three pairs of endings. The values are those of the pair with the highest work of separation less the cost of its two cuts, which is the potential's less what the bare slabs gain in DFT. Band edges are those of the unstrained bulk crystals in HSE06, plus any spin–orbit shift from r²SCAN in VASP, lined up by the atoms' potentials in each slab's middle, and followed to the interface along any field there.", "check_against_measurements": {"summary": "The valence offsets were compared with published measurements on 103 pairs, whatever face was measured, and the conduction offsets on 40, many of them derived from measured gaps. They were 0.91 and 0.93 eV off (root mean square). Half of the valence offsets were within 0.38 eV, but 19 missed by over 1 eV, and the worst by 3.9 eV. Sorted afterwards, those with a face that is said to be made neutral by a partly filled plane, or with a warning of a field, did no better than predicting no change, and those with a gap of over 6 eV were about 1.2 eV off. The work and the dipole are unchecked. About a fifth of the library was added after this comparison: most of its magnets, ordered alloys and semimetals, every crystal of over 24 atoms, and those with Pr, Nd or a noble gas.", "properties": {"valence offset": {"bar": "missed, with a mean error in a change of 0.92 eV, against a bar of 0.35 and 1.76 for predicting no change", "least_change_taken_as_resolved": "0.95 eV"}, "conduction offset": {"bar": "missed, with a mean error in a change of 0.70 eV, against a bar of 0.35 and 1.42 for predicting no change", "least_change_taken_as_resolved": "0.95 eV"}}}, "known_limit": "Our DFT code often warns that a k-mesh, which is shifted off Γ, lacks the crystal's symmetry. For 107 bulk crystals with that warning, the HSE06 gaps were within 0.1 eV of VASP's. Its effect on the slabs is untested.", "warnings": ["Nothing tests how far the two crystals would react in time, or whether this interface could be grown. Other faces, endings or oxygen contents can give very different values."], "substrate": {"formula": "SrF2", "space_group": "Fm-3m", "lattice_lengths_A": [5.774, 5.774, 5.774], "face": "(111)", "cells_in_the_ending": 1, "outer_planes_before_relaxing": "F, Sr at 0.8 Å, F at 1.7 Å", "on_the_relaxed_bare_face": "each element's outermost atom lies at a depth of 0.0 Å for F and 0.8 Å for Sr", "hse06_gap_eV": 9.07, "r2scan_rvv10_gap_without_spin_orbit_coupling_eV": 7.5, "spin_orbit_coupling_included": true, "bare_ionisation_energy_eV": 9.41, "bare_electron_affinity_eV": 0.34}, "film": {"formula": "Ag3PSe4", "space_group": "Pmn2_1", "lattice_lengths_A": [7.972, 7.166, 6.817], "face": "(010)", "cells_in_the_ending": 1, "outer_planes_before_relaxing": "Se₂, Ag₂ at 0.3 Å, PSe at 1.1 Å, Ag at 1.4 Å", "on_the_relaxed_bare_face": "each element's outermost atom lies at a depth of 0.0 Å for Se, 1.0 Å for Ag and 1.1 Å for P", "note": "The lattice lengths are the unstrained crystal's, and the bare levels the strained film's.", "hse06_gap_eV": 1.33, "r2scan_rvv10_gap_without_spin_orbit_coupling_eV": 0.7, "spin_orbit_coupling_included": true, "bare_ionisation_energy_eV": 5.77, "bare_electron_affinity_eV": 4.44}, "fit": "1 cell of Ag₃PSe₄(010) on 4 of SrF₂(111), with [001] along [1-21], in 57.7 Å² and 136 atoms; the film is strained by +3.7% and +2.4% in the plane and −3.7% along its normal", "values": {"valence_offset_eV": 4.08, "conduction_offset_eV": -3.66, "work_of_separation_J_per_m2": 0.34, "shortest_distance_across_A": 2.57, "interface_dipole_eV": 0.44, "alignment": "straddling (type I), with the lower conduction edge in Ag₃PSe₄ and the higher valence edge in Ag₃PSe₄"}, "standard_errors": {}, "definitions": {"valence_offset_eV": "The film's valence edge less the substrate's.", "conduction_offset_eV": "The film's conduction edge less the substrate's.", "work_of_separation_J_per_m2": "The energy to part the interface into two relaxed slabs, with the film still strained.", "shortest_distance_across_A": "The shortest distance between an atom of the substrate and one of the film.", "interface_dipole_eV": "How far joining raises the film's levels against the substrate's, from where a common vacuum level puts them."}, "search": ["the learned potential PET-MAD, with D3's dispersion, relaxed 32 placings, and has a work of separation of 0.35 J/m² for this one", "SrF₂ ends, before relaxing and in one cell of its face, in F, Sr at 0.8 Å, F at 1.7 Å", "Ag₃PSe₄ ends, before relaxing and in one cell of its face, in Se₂, Ag₂ at 0.3 Å, PSe at 1.1 Å, Ag at 1.4 Å"], "other_endings": [], "bonding": "shortest distance across 2.57 Å (Ag–F, the film's atom first); contacts within 1.17 times their covalent radii and 0.7 Å of both atoms' shortest: Se–Sr 3.5 per nm² at 3.46–3.47 Å", "structure": {"cell_A": [[0.0, 7.072, 0.0], [-8.165, 0.0, 0.0], [0.0, 0.0, 60.48]], "symbols": "F Sr F F Sr F F Sr F F Sr F F Sr F F Sr F F Sr F F Sr F F Sr F F Sr F F Sr F F Sr F F Sr F F Sr F F Sr F F Sr F F Sr F F Sr F F Sr F F Sr F F Sr F F Sr F F Sr F F Sr F Se Se Ag Ag Se P Ag Se Se Ag P Se Ag Ag Se Se Se Se Ag Ag Se P Ag Se Se Ag P Se Ag Ag Se Se Se Se Ag Ag Se P Ag Se Se Ag P Se Ag Ag Se Se Se Se Ag Ag Se P Ag Se Se Ag P Se Ag Ag Se Se", "substrate_atoms": 72, "positions_from_the_learned_potential_A": [[-4.08, 0.0, 7.36], [-2.04, 1.18, 8.18], [-4.08, 2.36, 9.02], [-2.04, 1.18, 10.65], [-4.08, 2.36, 11.49], [-4.08, 0.0, 12.33], [-4.08, 2.36, 14.0], [-4.08, 0.0, 14.83], [-2.04, 1.18, 15.66], [-4.08, 0.0, 17.33], [-2.04, 1.18, 18.16], [-4.08, 2.36, 19.0], [-2.04, 1.18, 20.66], [-4.08, 2.35, 21.51], [-4.08, 7.06, 22.34], [-4.08, 2.28, 23.99], [-4.08, 7.05, 24.83], [-2.0, 1.2, 25.73], [-6.12, 3.54, 7.36], [-4.08, 4.71, 8.18], [-6.12, 5.89, 9.02], [-4.08, 4.72, 10.65], [-6.13, 5.89, 11.49], [-6.12, 3.54, 12.33], [-6.12, 5.89, 14.0], [-6.12, 3.54, 14.83], [-4.08, 4.71, 15.66], [-6.12, 3.54, 17.33], [-4.08, 4.71, 18.16], [-6.12, 5.89, 19.0], [-4.08, 4.71, 20.66], [-6.12, 5.89, 21.5], [-6.12, 3.54, 22.35], [-6.14, 5.94, 23.97], [-6.13, 3.54, 24.82], [-4.08, 4.67, 25.33], [-8.16, 0.0, 7.36], [-6.12, 1.18, 8.18], [-8.16, 2.36, 9.02], [-6.12, 1.18, 10.65], [-0.0, 2.36, 11.49], [0.0, 0.0, 12.33], [-8.17, 2.36, 14.0], [0.0, 0.0, 14.83], [-6.12, 1.18, 15.66], [0.0, 0.0, 17.33], [-6.12, 1.18, 18.16], [-8.17, 2.36, 19.0], [-6.12, 1.18, 20.66], [-0.0, 2.36, 21.49], [-8.17, 0.01, 22.32], [-8.16, 2.35, 23.98], [-8.16, 7.07, 24.79], [-6.16, 1.2, 25.74], [-2.04, 3.54, 7.36], [-8.16, 4.71, 8.18], [-2.04, 5.89, 9.02], [-8.16, 4.72, 10.65], [-2.04, 5.89, 11.49], [-2.04, 3.54, 12.33], [-2.04, 5.89, 14.0], [-2.04, 3.54, 14.83], [-0.0, 4.71, 15.66], [-2.04, 3.54, 17.33], [0.0, 4.71, 18.16], [-2.04, 5.89, 19.0], [0.0, 4.71, 20.66], [-2.05, 5.89, 21.5], [-2.04, 3.54, 22.35], [-2.02, 5.94, 23.97], [-2.04, 3.54, 24.82], [-8.17, 4.73, 25.6], [-6.35, 1.83, 53.12], [-1.83, 1.82, 53.09], [-6.12, 4.14, 52.07], [-1.99, 4.17, 52.09], [-8.14, 5.95, 52.26], [-0.0, 1.12, 52.03], [-4.12, 1.39, 51.64], [-4.07, 5.58, 51.41], [-8.14, 2.01, 49.96], [-8.16, 4.77, 49.86], [-4.05, 4.69, 49.38], [-4.04, 2.46, 49.21], [-6.19, 0.92, 48.63], [-1.89, 0.91, 48.61], [-5.9, 5.41, 48.35], [-2.22, 5.42, 48.32], [-6.31, 1.9, 46.13], [-1.82, 1.87, 46.11], [-5.96, 4.46, 45.84], [-2.1, 4.45, 45.82], [-8.11, 6.0, 45.18], [-8.14, 1.16, 45.05], [-4.11, 1.3, 44.75], [-4.05, 5.61, 44.53], [-8.14, 2.07, 43.03], [-0.02, 4.82, 42.81], [-4.05, 4.69, 42.5], [-4.04, 2.46, 42.38], [-6.19, 0.92, 41.72], [-1.89, 0.91, 41.71], [-5.9, 5.41, 41.45], [-2.22, 5.42, 41.42], [-6.31, 1.9, 39.23], [-1.82, 1.87, 39.21], [-5.96, 4.46, 38.94], [-2.1, 4.45, 38.92], [-8.11, 6.0, 38.28], [-8.14, 1.16, 38.15], [-4.11, 1.3, 37.85], [-4.05, 5.61, 37.62], [-8.14, 2.07, 36.12], [-0.02, 4.82, 35.91], [-4.05, 4.69, 35.6], [-4.04, 2.46, 35.47], [-6.19, 0.92, 34.82], [-1.89, 0.91, 34.81], [-5.9, 5.41, 34.55], [-2.22, 5.42, 34.52], [-6.31, 1.9, 32.33], [-1.82, 1.87, 32.3], [-5.96, 4.46, 32.04], [-2.1, 4.45, 32.01], [-8.12, 6.03, 31.56], [-8.14, 1.17, 31.28], [-4.1, 1.26, 30.77], [-4.05, 5.62, 30.79], [-8.14, 2.02, 29.22], [-0.06, 4.72, 29.29], [-4.08, 4.77, 28.73], [-4.06, 2.52, 28.45], [-6.06, 0.82, 28.26], [-2.05, 0.82, 28.26], [-5.99, 5.38, 27.77], [-2.19, 5.4, 27.73]], "relaxed_positions_A": [[-4.08, 0.0, 7.36], [-2.04, 1.18, 8.18], [-4.08, 2.36, 9.02], [-2.04, 1.18, 10.65], [-4.08, 2.36, 11.49], [-4.08, 0.0, 12.33], [-4.08, 2.36, 14.0], [-4.08, 0.0, 14.83], [-2.04, 1.18, 15.66], [-4.08, 0.0, 17.33], [-2.04, 1.18, 18.16], [-4.08, 2.36, 19.0], [-2.04, 1.18, 20.66], [-4.08, 2.35, 21.51], [-4.08, 7.06, 22.34], [-4.08, 2.27, 23.98], [-4.08, 7.04, 24.84], [-2.0, 1.2, 25.73], [-6.12, 3.54, 7.36], [-4.08, 4.71, 8.18], [-6.12, 5.89, 9.02], [-4.08, 4.72, 10.65], [-6.13, 5.89, 11.49], [-6.12, 3.54, 12.33], [-6.12, 5.89, 14.0], [-6.12, 3.54, 14.83], [-4.08, 4.71, 15.66], [-6.12, 3.54, 17.33], [-4.08, 4.71, 18.16], [-6.12, 5.89, 19.0], [-4.08, 4.71, 20.66], [-6.12, 5.89, 21.5], [-6.12, 3.54, 22.34], [-6.15, 5.94, 23.97], [-6.13, 3.54, 24.81], [-4.08, 4.66, 25.3], [-8.16, 0.0, 7.36], [-6.12, 1.18, 8.18], [-8.16, 2.36, 9.02], [-6.12, 1.18, 10.65], [-0.0, 2.36, 11.49], [0.0, 0.0, 12.33], [-8.17, 2.36, 14.0], [0.0, 0.0, 14.83], [-6.12, 1.18, 15.66], [0.0, 0.0, 17.33], [-6.12, 1.18, 18.16], [-8.17, 2.36, 19.0], [-6.12, 1.18, 20.66], [0.0, 2.36, 21.49], [-8.17, 0.01, 22.32], [-8.16, 2.33, 23.97], [-8.16, 7.07, 24.79], [-6.16, 1.2, 25.73], [-2.04, 3.54, 7.36], [-8.16, 4.71, 8.18], [-2.04, 5.89, 9.02], [-8.16, 4.72, 10.65], [-2.04, 5.89, 11.49], [-2.04, 3.54, 12.33], [-2.04, 5.89, 14.0], [-2.04, 3.54, 14.83], [0.0, 4.71, 15.66], [-2.04, 3.54, 17.33], [0.0, 4.71, 18.16], [-2.04, 5.89, 19.0], [0.0, 4.71, 20.66], [-2.04, 5.89, 21.5], [-2.04, 3.54, 22.34], [-2.01, 5.94, 23.97], [-2.03, 3.54, 24.81], [-8.17, 4.72, 25.58], [-6.36, 1.83, 53.12], [-1.84, 1.82, 53.09], [-6.13, 4.14, 52.06], [-2.0, 4.17, 52.09], [-8.15, 5.95, 52.26], [-0.01, 1.12, 52.03], [-4.13, 1.39, 51.64], [-4.08, 5.58, 51.41], [-8.15, 2.01, 49.96], [-8.17, 4.77, 49.86], [-4.06, 4.69, 49.38], [-4.05, 2.46, 49.21], [-6.2, 0.92, 48.63], [-1.9, 0.91, 48.61], [-5.91, 5.41, 48.35], [-2.23, 5.43, 48.32], [-6.32, 1.9, 46.13], [-1.83, 1.87, 46.11], [-5.97, 4.46, 45.84], [-2.11, 4.46, 45.82], [-8.12, 6.0, 45.18], [-8.15, 1.16, 45.05], [-4.12, 1.3, 44.75], [-4.06, 5.61, 44.52], [-8.15, 2.07, 43.02], [-0.03, 4.82, 42.81], [-4.06, 4.69, 42.5], [-4.05, 2.46, 42.38], [-6.2, 0.92, 41.72], [-1.9, 0.91, 41.71], [-5.91, 5.41, 41.45], [-2.23, 5.43, 41.42], [-6.32, 1.9, 39.23], [-1.83, 1.87, 39.2], [-5.97, 4.46, 38.94], [-2.11, 4.46, 38.92], [-8.12, 6.0, 38.27], [-8.15, 1.16, 38.15], [-4.12, 1.3, 37.85], [-4.06, 5.61, 37.62], [-8.15, 2.07, 36.12], [-0.03, 4.82, 35.91], [-4.06, 4.69, 35.59], [-4.05, 2.46, 35.47], [-6.2, 0.92, 34.82], [-1.9, 0.91, 34.81], [-5.91, 5.41, 34.54], [-2.23, 5.43, 34.51], [-6.32, 1.9, 32.32], [-1.83, 1.87, 32.3], [-5.97, 4.46, 32.03], [-2.11, 4.46, 32.01], [-8.13, 6.02, 31.53], [-8.15, 1.17, 31.27], [-4.09, 1.26, 30.8], [-4.06, 5.62, 30.78], [-8.15, 2.06, 29.22], [-0.03, 4.77, 29.22], [-4.08, 4.76, 28.73], [-4.06, 2.51, 28.46], [-6.08, 0.82, 28.27], [-2.04, 0.82, 28.27], [-5.97, 5.39, 27.74], [-2.21, 5.4, 27.72]], "largest_force_eV_per_A": 0.034}, "run_times": ["structure search with the learned potential PET-MAD and D3 (136 atoms): 312 s on 16 vCPUs (AMD EPYC).", "r²SCAN+rVV10 potentials and edges of a bulk crystal in our DFT code, 2 runs (3 to 16 atoms): 8 to 12 s each on 16 vCPUs (AMD EPYC, Intel Xeon).", "HSE06 band edges of a bulk crystal in our DFT code, 2 runs (3 to 16 atoms): 9 to 16 s each on 16 vCPUs (AMD EPYC, Intel Xeon).", "r²SCAN+rVV10 relaxation of a slab in our DFT code, 3 runs (64 to 136 atoms): 20 to 147 s each on 16 vCPUs (AMD EPYC).", "r²SCAN+rVV10 single point of a slab in our DFT code, 3 runs (64 to 136 atoms): 53 to 379 s each on 16 vCPUs (AMD EPYC)."]}